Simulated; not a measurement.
{"formula": "CsInP", "space_group": "C2/m", "property": "Bader charges", "method": {"name": "r²SCAN+rVV10, with Bader's analysis of the density", "program": "our DFT code", "known_error": "In our tests on over 100 crystals, our DFT code's and VASP's mean charges of an element differed by 0.01 e in the median, and by about 0.3 e at most, in perchlorates, where our DFT code's match a calculation with all the electrons."}, "notes": ["A Bader charge is not an oxidation state: in a salt it's usually smaller, and in an alloy it also counts how the atoms share the space.", "Our own script averages the atoms' charges, and gives any maximum of the density on a bond between two like atoms of a non-metal or metalloid to those atoms."], "caution": "The crystal's structure or ground state is in some doubt; see the notes after the results.", "structure": {"cell": {"a": 11.31, "b": 4.27, "c": 8.246, "beta": 99.77}, "sites": [["Cs", "4i", 0.1177, 0, 0.3424], ["In", "4i", 0.377, 0, 0.0427], ["P", "4i", 0.1857, 0, 0.8029]], "relaxed_in": "r²SCAN+rVV10", "starting_structure": "a guess, made by putting other elements into another crystal's structure, and relaxing or resizing it with learned potentials"}, "values": {"mean_charges_e": {"Cs": 0.71, "In": 0.52, "P": -1.23}, "mean_basin_volumes_Å3": {"Cs": 38.2, "In": 25.4, "P": 33.6}}, "ground_state": {"method": "r²SCAN+rVV10", "program": "our DFT code", "energy_above_hull_meV_per_atom": 0, "magnetic_order": "none"}, "notes_on_the_results": {"notes": ["The remaining notes are on the crystal's structure and ground state.", "At its size, the gap in r²SCAN+rVV10 is typically 20 to 40% too narrow, by our tests, and can be under half the real one."]}, "run_times": {"this_property": ["Our DFT code, r²SCAN+rVV10 single point with Bader charges (6 atoms, 200 k-points): 24 s on 4 vCPUs (Intel Xeon)."]}}